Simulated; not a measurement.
{"formula": "ZrNb2Ru5B2", "space_group": "Cmmm", "property": "plasma frequency and Fermi velocity", "method": {"name": "r²SCAN", "program": "The DFT code and BoltzTraP2 26.3.1", "known_error": "In our tests on 28 metals, its plasma frequencies missed the measured ones by 13% in the median and were mostly too high, most of all in the magnets Fe and FeSn, at 1.7 and 2.6 times the measured."}, "notes": ["BoltzTraP2 interpolated the bands from 855 irreducible k-points. The sums over the Fermi surface are at 300 K, without spin–orbit coupling. The plasma frequency is Drude's, unscreened. All electrons are taken to have one mean free path λ, which isn't calculated. Correlations that make electrons heavier are left out."], "values": {"plasma_frequency_eV": 2.55, "rms_fermi_velocity_1e5_m_per_s": 3.75, "resistivity_times_mean_free_path_1e-16_ohm_m2": 30.5, "lowest_plasma_frequency_eV": 1.76, "highest_plasma_frequency_eV": 3.42, "resistivity_times_mean_free_path_along_best_axis_1e-16_ohm_m2": 18.4, "resistivity_times_mean_free_path_along_worst_axis_1e-16_ohm_m2": 55.2}, "structure": {"cell": {"a": 13.305, "b": 13.334, "c": 3.054}, "sites": [["Zr", "4i", 0, 0.1757, 0], ["Nb", "4e", 0.25, 0.25, 0], ["Nb", "4g", 0.3244, 0, 0], ["Ru", "2c", 0.5, 0, 0.5], ["Ru", "2d", 0, 0, 0.5], ["Ru", "8q", 0.1065, 0.3264, 0.5], ["Ru", "8q", 0.1791, 0.1042, 0.5], ["B", "4g", 0.1218, 0, 0], ["B", "4i", 0, 0.3789, 0]], "relaxed_in": "r²SCAN", "starting_structure": "a guess, made by putting other elements into another crystal's structure, and relaxing or resizing it with learned potentials"}, "ground_state": {"method": "r²SCAN", "program": "dft", "energy_above_hull_meV_per_atom": 0, "magnetic_order": "none"}, "notes_on_the_results": {"notes": ["The plasma frequency is 3.42 eV along c, 2.17 along b and 1.76 along a, with a root mean square of 2.55. On their own k-mesh, these sums have 0.24 states per eV and atom at the Fermi level.", "The resistivity times λ is 18.4 × 10⁻¹⁶ Ω m² along c, 38.3 along b and 55.2 along a, with a harmonic mean of 30.5."]}, "run_times": {"this_property": ["r²SCAN single point with band energies, 8 runs (20 atoms, 162 k-points): from 12 s (bands at 60 k-points) to 75 s (bands at 427 k-points) on 16 vCPUs, summing to 5.0 min.", "BoltzTraP2, band interpolation and Boltzmann transport, 4 runs (20 atoms, 11 bands): from 4 s (328 irreducible k-points) to 11 s (855 irreducible k-points) on 4 vCPUs (Intel Xeon), summing to 25 s.", "Together these used 82 vCPU-minutes."]}}